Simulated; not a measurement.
{"series": "Thermal ALD on Ru(10-15) with H2", "what_changes": "the metal's precursor", "about": "These values are gathered from the members' own records, and the series may have further members that aren't given here. A pair of members is compared in the methods that have both. The methods disagree on it if two put it in opposite orders, each by more than any stated margin, and it's otherwise too close to tell if one is within that margin. Signs are counted likewise. A percentage is null where the mean size is within the margin. Agreement between methods doesn't show that they're right.", "quantities": [{"quantity": "the lowest temperature at which the film grows, limited or not, in K", "methods_and_checks": ["Our own mean-field simulations of thermal ALD on one face of the film, every 25 °C from 50 to 650 °C, with rate constants from plane-wave DFT: rev-vdW-DF2's structures and vibrations, and each functional's single points. Doses are 10 Pa of the precursor for 2 s and 100 Pa of each co-reactant for 10 s. optB88-vdW is close kin to rev-vdW-DF2, and RPBE has no dispersion, which can give a molecule a false barrier to landing. The model has only the film's own surface and buries free carbon only where a quantity says so, so it can miss the decomposition that ends a real window. It assumes that by-products never return, so that an uphill cycle can run, that a dose of Si or B limits itself, and that just one layer of a compound film can react in a cycle, and mixes freely. It also assumes that H and a co-reactant's own species don't crowd the precursor's, though in DFT's layers they do. Many windows rest on that, so a note gives rev-vdW-DF2's value with shared crowding where it differs. Each cycle has its own list of steps, whose choice can change a carbon-bearing precursor's growth hundreds of times, and decide whether there is any. A full layer can jam, since a step's products need their whole size in it, which can give a false lack of growth. Growth can be very sensitive to those sizes: making one residue 7% smaller cut one cycle's a hundredfold, and giving fragments that differ only in H their own sizes, in place of one, moved some onsets by over 200 K, in several functionals alike. Growth counts as the film's where it's near its composition, the precursor doesn't go on depositing with its residues, and no one foreign solid stays favoured, with over one atom a nm² of its foreign elements on the face, through all the doses (in unlimited growth, the precursor's) of the last cycle, or of most of the last ones where they swing. One usually is after some dose, so a real film may be impure. Growth doesn't count as self-limited where a longer dose of the precursor, or of a co-reactant with Al or Zn, was found to raise the deposit steeply, to several layers. All four functionals put every checked deposition from a halide, a carbonyl or RuO4 too far uphill, by about half of its enthalpy's mean size, so a lack of growth, or etching, may be false even where they agree. This model missed our pass mark against published processes (70% of each outcome right, and temperatures within 50 K, better than guessing their median and 75% in order). So did an earlier version, whose cases guided its changes. It ran at its own doses, on flat faces, and is fitted to no case, but wasn't built blind to any. Growth counted, self-limited or not, at any temperature that the paper tried, unless one foreign solid stayed favoured. The figures are rev-vdW-DF2's. Its new cases are too few for a pass. Of 6 processes that grew the metal, it grew it in 3, but all of those are just old cases with one more dose. In 6 that grew an oxide or a nitride, it grew no metal, but nothing else either. For 7 precursors, its temperatures of decomposition were a mean 219 K from the published ones (42% of the absolute temperature; +162 K with its sign), or 120 K (23%; +40 K) if their carbon can become graphite, against 85 K for guessing their median. Many of the published ones are only upper bounds, and one is disputed. On the old cases, which are no test of the changes, it grew the metal in 19 of the 24 that did (RPBE in 4, and rev-vdW-DF2 in 2 if every adsorbate crowds every other), and wrongly in 3 of the 11 that didn't. It was off by 78 K (16%; +58 K) in 18 lowest reported temperatures of growth, against 47 K for guessing, and by 267 K (50%; +255 K) in 8 of decomposition, or 126 K (24%; +37 K) with graphite, against 86 K. Temperatures outside 50 to 650 °C count as those ends, and without graphite 9 of the 15 precursors didn't decompose below 650 °C. Most of the processes that grew the metal burn the ligands of Ru, Rh or Ir, and none confirms the model's growth from a chloride, or of a silicide or an aluminide. The model also missed our pass mark on published processes for Co, Cu, Ni, Pt, W and four nitrides, with no silicide or aluminide among them. They were listed beforehand, but the model was then changed after runs on closely related cycles, and a few weren't calculated. In rev-vdW-DF2 it grew the metal in 13 of 15 that did (7 if every adsorbate crowds every other, and 4 in RPBE), though two of those were only a Cu precursor's own decomposition. The count stayed at 13 until more of nitrogen's steps were added, which made it 14, but that came after these results had been seen, so the gain is no test. It grew the metal in just 2 of 12 more that had been set aside as poorer tests. It grew a conducting nitride in 2 of 10 that did, and only from 450 °C. Of 28 that gave an oxide, another nitride or nothing, it wrongly grew the conductor in 11 (4 with that crowding), and nothing in 14. With O₂ or O₃ as the only co-reactant, all 12 processes of Co, Cu, Ni and W really gave oxides, but it gave the metal in 7. It was off by a mean 122 K (23% of the absolute temperature; +89 K with its sign) in 11 lowest reported temperatures of growth, most of all on the nitrides, against 79 K for guessing their median. In 11 temperatures of decomposition, many only bounds and none on Cu or Ni, it was off by 264 K (51%; +264 K), or 135 K (26%; +84 K) with graphite, against 66 K. Those figures count as 650 °C the 2 that didn't grow below that, and the 7 that didn't decompose (1 with graphite)."], "members": [{"member": "Ru(C2H5)Cp(CO)2", "note": "None up to 923 K in rev-vdW-DF2, r²SCAN+rVV10, optB88-vdW and RPBE. The cycles already deposit from 923 K in rev-vdW-DF2 (solid C), 923 K in r²SCAN+rVV10 (solid C) and 848 K in optB88-vdW (solid C), and only the favouring of that solid keeps this from counting. How much of it would form wasn't calculated. In the model all sites are alike, and each fragment and top has the best place that was found, so on this face every site can act as the step's edge, and the terraces have no paths of their own. As the precursor lands, a ligand already lets go of much of its hold on the metal, so its binding includes that, and its first barriers aren't those of the whole molecule. Whether a search finds such a form is partly chance, and can make similar precursors' binding differ by over 2 eV. The precursor's carbon has no sink in the model's main runs, so any that stays shuts the face, and limits the growth by assumption. A lack of deposition by the precursor alone, or a window's upper end, is therefore no sign that it's stable. Only bare C atoms and chains become graphite, so any other fragments can jam the face, and delay that by over 100 K."}, {"member": "Ru(C6H6)(chd)", "note": "None up to 923 K in rev-vdW-DF2, r²SCAN+rVV10 and optB88-vdW. Perhaps lower in RPBE. The cycles already deposit from 573 K in rev-vdW-DF2 (solid C), 623 K in r²SCAN+rVV10 (solid C) and 573 K in optB88-vdW (solid C), and only the favouring of that solid keeps this from counting. How much of it would form wasn't calculated. In the model all sites are alike, and each fragment and top has the best place that was found, so on this face every site can act as the step's edge, and the terraces have no paths of their own. As the precursor lands, a ligand already lets go of much of its hold on the metal, so its binding includes that, and its first barriers aren't those of the whole molecule. Whether a search finds such a form is partly chance, and can make similar precursors' binding differ by over 2 eV. The precursor's carbon has no sink in the model's main runs, so any that stays shuts the face, and limits the growth by assumption. A lack of deposition by the precursor alone, or a window's upper end, is therefore no sign that it's stable. Only bare C atoms and chains become graphite, so any other fragments can jam the face, and delay that by over 100 K."}, {"member": "Ru(CH2CHCHCH2)(PhEt)", "note": "None up to 923 K in rev-vdW-DF2, r²SCAN+rVV10 and optB88-vdW. The cycles already deposit from 598 K in rev-vdW-DF2 (solid C), 673 K in r²SCAN+rVV10 (solid C) and 423 K in optB88-vdW (solid C), and only the favouring of that solid keeps this from counting. How much of it would form wasn't calculated. In the model all sites are alike, and each fragment and top has the best place that was found, so on this face every site can act as the step's edge, and the terraces have no paths of their own. As the precursor lands, a ligand already lets go of much of its hold on the metal, so its binding includes that, and its first barriers aren't those of the whole molecule. Whether a search finds such a form is partly chance, and can make similar precursors' binding differ by over 2 eV. The precursor's carbon has no sink in the model's main runs, so any that stays shuts the face, and limits the growth by assumption. A lack of deposition by the precursor alone, or a window's upper end, is therefore no sign that it's stable. In the other limit, if its carbon can also become graphite with no barrier, which may be too easy, the precursor alone first goes on depositing at 625 °C in rev-vdW-DF2. Only bare C atoms and chains become graphite, so any other fragments can jam the face, and delay that by over 100 K.", "RPBE": 473.0}, {"member": "Ru(EtCp)(dmpd)", "note": "None up to 923 K in rev-vdW-DF2, r²SCAN+rVV10, optB88-vdW and RPBE. The cycles already deposit from 673 K in r²SCAN+rVV10 (solid C) and 623 K in optB88-vdW (solid C), and only the favouring of that solid keeps this from counting. How much of it would form wasn't calculated. In the model all sites are alike, and each fragment and top has the best place that was found, so on this face every site can act as the step's edge, and the terraces have no paths of their own. As the precursor lands, a ligand already lets go of much of its hold on the metal, so its binding includes that, and its first barriers aren't those of the whole molecule. Whether a search finds such a form is partly chance, and can make similar precursors' binding differ by over 2 eV. The precursor's carbon has no sink in the model's main runs, so any that stays shuts the face, and limits the growth by assumption. A lack of deposition by the precursor alone, or a window's upper end, is therefore no sign that it's stable. In the other limit, if its carbon can also become graphite with no barrier, which may be too easy, the precursor alone first goes on depositing at 275 °C in rev-vdW-DF2. Only bare C atoms and chains become graphite, so any other fragments can jam the face, and delay that by over 100 K."}, {"member": "Ru(EtCp)2", "note": "None up to 923 K in rev-vdW-DF2, r²SCAN+rVV10, optB88-vdW and RPBE. The cycles already deposit from 623 K in optB88-vdW (solid C), and only the favouring of that solid keeps this from counting. How much of it would form wasn't calculated. In the model all sites are alike, and each fragment and top has the best place that was found, so on this face every site can act as the step's edge, and the terraces have no paths of their own. As the precursor lands, a ligand already lets go of much of its hold on the metal, so its binding includes that, and its first barriers aren't those of the whole molecule. Whether a search finds such a form is partly chance, and can make similar precursors' binding differ by over 2 eV. The precursor's carbon has no sink in the model's main runs, so any that stays shuts the face, and limits the growth by assumption. A lack of deposition by the precursor alone, or a window's upper end, is therefore no sign that it's stable. Only bare C atoms and chains become graphite, so any other fragments can jam the face, and delay that by over 100 K."}, {"member": "Ru(Me-amd)2(CO)2", "note": "None up to 923 K in r²SCAN+rVV10. With shared crowding, none. How much of it would form wasn't calculated. At 100 °C rev-vdW-DF2 favours solid C after Ru(Me-amd)2(CO)2, by 0.73 eV an atom. The model keeps such atoms on top, for another dose to remove, so a real film may be less pure, or that solid. In the model all sites are alike, and each fragment and top has the best place that was found, so on this face every site can act as the step's edge, and the terraces have no paths of their own. As the precursor lands, a ligand already lets go of much of its hold on the metal, so its binding includes that, and its first barriers aren't those of the whole molecule. Whether a search finds such a form is partly chance, and can make similar precursors' binding differ by over 2 eV. The precursor's carbon has no sink in the model's main runs, so any that stays shuts the face, and limits the growth by assumption. A lack of deposition by the precursor alone, or a window's upper end, is therefore no sign that it's stable. In the other limit, if its carbon can also become graphite with no barrier, which may be too easy, the precursor alone first goes on depositing at 125 °C in rev-vdW-DF2. Only bare C atoms and chains become graphite, so any other fragments can jam the face, and delay that by over 100 K. Only thresholds tell the two apart, so it may still rise in step with the dose. At 125 °C in optB88-vdW the cycles don't settle, but swing, and their mean is given. Such swings need the model's uniform layer, and may not be real.", "rev-vdW-DF2": 373.0, "RPBE": 473.0}, {"member": "Ru(PhEt)(chd)", "note": "None up to 923 K in optB88-vdW. Perhaps lower in rev-vdW-DF2, r²SCAN+rVV10 and RPBE. How much of it would form wasn't calculated. At 50 °C rev-vdW-DF2 favours solid C after Ru(PhEt)(chd), by 0.25 eV an atom. The model keeps such atoms on top, for another dose to remove, so a real film may be less pure, or that solid. At 200 °C in r²SCAN+rVV10 the deposit rises in step with the precursor's dose, though the precursor alone deposits almost nothing. That run has only the shared steps, and may crowd the precursor's own O, N or Si differently, so either result may be false. In the model all sites are alike, and each fragment and top has the best place that was found, so on this face every site can act as the step's edge, and the terraces have no paths of their own. As the precursor lands, a ligand already lets go of much of its hold on the metal, so its binding includes that, and its first barriers aren't those of the whole molecule. Whether a search finds such a form is partly chance, and can make similar precursors' binding differ by over 2 eV. The precursor's carbon has no sink in the model's main runs, so any that stays shuts the face, and limits the growth by assumption. A lack of deposition by the precursor alone, or a window's upper end, is therefore no sign that it's stable. In the other limit, if its carbon can also become graphite with no barrier, which may be too easy, the precursor alone first goes on depositing at 275 °C in rev-vdW-DF2. Only bare C atoms and chains become graphite, so any other fragments can jam the face, and delay that by over 100 K. Only thresholds tell the two apart, so it may still rise in step with the dose."}, {"member": "Ru(acac)2(CO)2", "note": "None up to 923 K in rev-vdW-DF2, r²SCAN+rVV10, optB88-vdW and RPBE. The cycles already deposit from 523 K in rev-vdW-DF2 (solid C), 473 K in r²SCAN+rVV10 (solid C) and 523 K in optB88-vdW (solid C), and only the favouring of that solid keeps this from counting. How much of it would form wasn't calculated. In the model all sites are alike, and each fragment and top has the best place that was found, so on this face every site can act as the step's edge, and the terraces have no paths of their own. The precursor's carbon has no sink in the model's main runs, so any that stays shuts the face, and limits the growth by assumption. A lack of deposition by the precursor alone, or a window's upper end, is therefore no sign that it's stable. Only bare C atoms and chains become graphite, so any other fragments can jam the face, and delay that by over 100 K."}, {"member": "Ru(acac)3", "note": "None up to 923 K in rev-vdW-DF2, r²SCAN+rVV10, optB88-vdW and RPBE. The cycles already deposit from 448 K in r²SCAN+rVV10 (solid C) and 523 K in optB88-vdW (solid C), and only the favouring of that solid keeps this from counting. How much of it would form wasn't calculated. In the model all sites are alike, and each fragment and top has the best place that was found, so on this face every site can act as the step's edge, and the terraces have no paths of their own. As the precursor lands, a ligand already lets go of much of its hold on the metal, so its binding includes that, and its first barriers aren't those of the whole molecule. Whether a search finds such a form is partly chance, and can make similar precursors' binding differ by over 2 eV. The precursor's carbon has no sink in the model's main runs, so any that stays shuts the face, and limits the growth by assumption. A lack of deposition by the precursor alone, or a window's upper end, is therefore no sign that it's stable. Only bare C atoms and chains become graphite, so any other fragments can jam the face, and delay that by over 100 K."}, {"member": "Ru(chd)(CO)3", "note": "None up to 923 K in rev-vdW-DF2, r²SCAN+rVV10 and optB88-vdW. How much of it would form wasn't calculated. In the model all sites are alike, and each fragment and top has the best place that was found, so on this face every site can act as the step's edge, and the terraces have no paths of their own. As the precursor lands, a ligand already lets go of much of its hold on the metal, so its binding includes that, and its first barriers aren't those of the whole molecule. Whether a search finds such a form is partly chance, and can make similar precursors' binding differ by over 2 eV. The precursor's carbon has no sink in the model's main runs, so any that stays shuts the face, and limits the growth by assumption. A lack of deposition by the precursor alone, or a window's upper end, is therefore no sign that it's stable. In the other limit, if its carbon can also become graphite with no barrier, which may be too easy, the precursor alone first goes on depositing at 50 °C in rev-vdW-DF2. Only bare C atoms and chains become graphite, so any other fragments can jam the face, and delay that by over 100 K. "}, {"member": "Ru(cymene)(chd)", "note": "None up to 923 K in rev-vdW-DF2, r²SCAN+rVV10 and optB88-vdW. How much of it would form wasn't calculated. In the model all sites are alike, and each fragment and top has the best place that was found, so on this face every site can act as the step's edge, and the terraces have no paths of their own. As the precursor lands, a ligand already lets go of much of its hold on the metal, so its binding includes that, and its first barriers aren't those of the whole molecule. Whether a search finds such a form is partly chance, and can make similar precursors' binding differ by over 2 eV. The precursor's carbon has no sink in the model's main runs, so any that stays shuts the face, and limits the growth by assumption. A lack of deposition by the precursor alone, or a window's upper end, is therefore no sign that it's stable. Only bare C atoms and chains become graphite, so any other fragments can jam the face, and delay that by over 100 K. Growth counts as self-limited at 325 to 400 °C in rev-vdW-DF2, though it's unlimited at a lower temperature. Only thresholds tell the two apart, so it may still rise in step with the dose. A functional was run so long at one temperature at most, so growth may start late at others too.", "RPBE": 798.0}, {"member": "Ru(dmbd)(CO)3", "note": "None up to 923 K in rev-vdW-DF2, optB88-vdW and RPBE. The cycles already deposit from 498 K in rev-vdW-DF2 (solid C), 498 K in optB88-vdW (solid C) and 473 K in RPBE (solid C), and only the favouring of that solid keeps this from counting. How much of it would form wasn't calculated. In the model all sites are alike, and each fragment and top has the best place that was found, so on this face every site can act as the step's edge, and the terraces have no paths of their own. As the precursor lands, a ligand already lets go of much of its hold on the metal, so its binding includes that, and its first barriers aren't those of the whole molecule. Whether a search finds such a form is partly chance, and can make similar precursors' binding differ by over 2 eV. The precursor's carbon has no sink in the model's main runs, so any that stays shuts the face, and limits the growth by assumption. A lack of deposition by the precursor alone, or a window's upper end, is therefore no sign that it's stable. In the other limit, if its carbon can also become graphite with no barrier, which may be too easy, the precursor alone first goes on depositing at 200 °C in rev-vdW-DF2. Only bare C atoms and chains become graphite, so any other fragments can jam the face, and delay that by over 100 K. ", "r²SCAN+rVV10": 348.0}, {"member": "Ru(dmpd)2", "note": "None up to 923 K in rev-vdW-DF2, r²SCAN+rVV10 and RPBE. Perhaps lower in optB88-vdW. The cycles already deposit from 498 K in rev-vdW-DF2 (solid C) and 523 K in r²SCAN+rVV10 (solid C), and only the favouring of that solid keeps this from counting. How much of it would form wasn't calculated. In the model all sites are alike, and each fragment and top has the best place that was found, so on this face every site can act as the step's edge, and the terraces have no paths of their own. As the precursor lands, a ligand already lets go of much of its hold on the metal, so its binding includes that, and its first barriers aren't those of the whole molecule. Whether a search finds such a form is partly chance, and can make similar precursors' binding differ by over 2 eV. The precursor's carbon has no sink in the model's main runs, so any that stays shuts the face, and limits the growth by assumption. A lack of deposition by the precursor alone, or a window's upper end, is therefore no sign that it's stable. Only bare C atoms and chains become graphite, so any other fragments can jam the face, and delay that by over 100 K. "}, {"member": "Ru(tmm)(CO)3", "note": "None up to 923 K in rev-vdW-DF2, r²SCAN+rVV10, optB88-vdW and RPBE. The cycles already deposit from 473 K in rev-vdW-DF2 (solid C), 498 K in r²SCAN+rVV10 (solid C), 473 K in optB88-vdW (solid C) and 448 K in RPBE (solid C), and only the favouring of that solid keeps this from counting. How much of it would form wasn't calculated. In the model all sites are alike, and each fragment and top has the best place that was found, so on this face every site can act as the step's edge, and the terraces have no paths of their own. As the precursor lands, a ligand already lets go of much of its hold on the metal, so its binding includes that, and its first barriers aren't those of the whole molecule. Whether a search finds such a form is partly chance, and can make similar precursors' binding differ by over 2 eV. The precursor's carbon has no sink in the model's main runs, so any that stays shuts the face, and limits the growth by assumption. A lack of deposition by the precursor alone, or a window's upper end, is therefore no sign that it's stable. In the other limit, if its carbon can also become graphite with no barrier, which may be too easy, the precursor alone first goes on depositing at 125 °C in rev-vdW-DF2. Only bare C atoms and chains become graphite, so any other fragments can jam the face, and delay that by over 100 K."}, {"member": "RuCp2", "note": "None up to 923 K in rev-vdW-DF2, r²SCAN+rVV10, optB88-vdW and RPBE. How much of it would form wasn't calculated. In the model all sites are alike, and each fragment and top has the best place that was found, so on this face every site can act as the step's edge, and the terraces have no paths of their own. As the precursor lands, a ligand already lets go of much of its hold on the metal, so its binding includes that, and its first barriers aren't those of the whole molecule. Whether a search finds such a form is partly chance, and can make similar precursors' binding differ by over 2 eV. The precursor's carbon has no sink in the model's main runs, so any that stays shuts the face, and limits the growth by assumption. A lack of deposition by the precursor alone, or a window's upper end, is therefore no sign that it's stable. Only bare C atoms and chains become graphite, so any other fragments can jam the face, and delay that by over 100 K."}, {"member": "RuO4", "note": "Perhaps lower in rev-vdW-DF2 and optB88-vdW. With shared crowding, 523 K. At 275 °C rev-vdW-DF2 favours solid RuO2 after RuO4, by 0.39 eV an atom. The model keeps such atoms on top, for another dose to remove, so a real film may be less pure, or that solid. In the model all sites are alike, and each fragment and top has the best place that was found, so on this face every site can act as the step's edge, and the terraces have no paths of their own. RuO3 leaves as fast as its vapour pressure in the model allows at 425 to 650 °C in rev-vdW-DF2; 625 to 650 °C in r²SCAN+rVV10; 450 to 650 °C in optB88-vdW. That rate is an upper bound, and the pressure can be several powers of ten off, so any etching, onset or end of growth there is unsure. It's crowded by its footprint, a rough rule on which the growth can depend strongly.", "r²SCAN+rVV10": 523.0, "RPBE": 423.0}]}, {"quantity": "the lowest temperature at which the precursor by itself goes on depositing its metal, or a carbide, nitride, oxide or phosphide of it, in K", "methods_and_checks": ["Our own mean-field simulations of thermal ALD on one face of the film, every 25 °C from 50 to 650 °C, with rate constants from plane-wave DFT: rev-vdW-DF2's structures and vibrations, and each functional's single points. Doses are 10 Pa of the precursor for 2 s and 100 Pa of each co-reactant for 10 s. optB88-vdW is close kin to rev-vdW-DF2, and RPBE has no dispersion, which can give a molecule a false barrier to landing. The model has only the film's own surface and buries free carbon only where a quantity says so, so it can miss the decomposition that ends a real window. It assumes that by-products never return, so that an uphill cycle can run, that a dose of Si or B limits itself, and that just one layer of a compound film can react in a cycle, and mixes freely. It also assumes that H and a co-reactant's own species don't crowd the precursor's, though in DFT's layers they do. Many windows rest on that, so a note gives rev-vdW-DF2's value with shared crowding where it differs. Each cycle has its own list of steps, whose choice can change a carbon-bearing precursor's growth hundreds of times, and decide whether there is any. A full layer can jam, since a step's products need their whole size in it, which can give a false lack of growth. Growth can be very sensitive to those sizes: making one residue 7% smaller cut one cycle's a hundredfold, and giving fragments that differ only in H their own sizes, in place of one, moved some onsets by over 200 K, in several functionals alike. Growth counts as the film's where it's near its composition, the precursor doesn't go on depositing with its residues, and no one foreign solid stays favoured, with over one atom a nm² of its foreign elements on the face, through all the doses (in unlimited growth, the precursor's) of the last cycle, or of most of the last ones where they swing. One usually is after some dose, so a real film may be impure. Growth doesn't count as self-limited where a longer dose of the precursor, or of a co-reactant with Al or Zn, was found to raise the deposit steeply, to several layers. All four functionals put every checked deposition from a halide, a carbonyl or RuO4 too far uphill, by about half of its enthalpy's mean size, so a lack of growth, or etching, may be false even where they agree. This model missed our pass mark against published processes (70% of each outcome right, and temperatures within 50 K, better than guessing their median and 75% in order). So did an earlier version, whose cases guided its changes. It ran at its own doses, on flat faces, and is fitted to no case, but wasn't built blind to any. Growth counted, self-limited or not, at any temperature that the paper tried, unless one foreign solid stayed favoured. The figures are rev-vdW-DF2's. Its new cases are too few for a pass. Of 6 processes that grew the metal, it grew it in 3, but all of those are just old cases with one more dose. In 6 that grew an oxide or a nitride, it grew no metal, but nothing else either. For 7 precursors, its temperatures of decomposition were a mean 219 K from the published ones (42% of the absolute temperature; +162 K with its sign), or 120 K (23%; +40 K) if their carbon can become graphite, against 85 K for guessing their median. Many of the published ones are only upper bounds, and one is disputed. On the old cases, which are no test of the changes, it grew the metal in 19 of the 24 that did (RPBE in 4, and rev-vdW-DF2 in 2 if every adsorbate crowds every other), and wrongly in 3 of the 11 that didn't. It was off by 78 K (16%; +58 K) in 18 lowest reported temperatures of growth, against 47 K for guessing, and by 267 K (50%; +255 K) in 8 of decomposition, or 126 K (24%; +37 K) with graphite, against 86 K. Temperatures outside 50 to 650 °C count as those ends, and without graphite 9 of the 15 precursors didn't decompose below 650 °C. Most of the processes that grew the metal burn the ligands of Ru, Rh or Ir, and none confirms the model's growth from a chloride, or of a silicide or an aluminide. The model also missed our pass mark on published processes for Co, Cu, Ni, Pt, W and four nitrides, with no silicide or aluminide among them. They were listed beforehand, but the model was then changed after runs on closely related cycles, and a few weren't calculated. In rev-vdW-DF2 it grew the metal in 13 of 15 that did (7 if every adsorbate crowds every other, and 4 in RPBE), though two of those were only a Cu precursor's own decomposition. The count stayed at 13 until more of nitrogen's steps were added, which made it 14, but that came after these results had been seen, so the gain is no test. It grew the metal in just 2 of 12 more that had been set aside as poorer tests. It grew a conducting nitride in 2 of 10 that did, and only from 450 °C. Of 28 that gave an oxide, another nitride or nothing, it wrongly grew the conductor in 11 (4 with that crowding), and nothing in 14. With O₂ or O₃ as the only co-reactant, all 12 processes of Co, Cu, Ni and W really gave oxides, but it gave the metal in 7. It was off by a mean 122 K (23% of the absolute temperature; +89 K with its sign) in 11 lowest reported temperatures of growth, most of all on the nitrides, against 79 K for guessing their median. In 11 temperatures of decomposition, many only bounds and none on Cu or Ni, it was off by 264 K (51%; +264 K), or 135 K (26%; +84 K) with graphite, against 66 K. Those figures count as 650 °C the 2 that didn't grow below that, and the 7 that didn't decompose (1 with graphite)."], "members": [{"member": "Ru(C2H5)Cp(CO)2", "note": "No temperature can be given in rev-vdW-DF2, r²SCAN+rVV10, optB88-vdW and RPBE. In the model all sites are alike, and each fragment and top has the best place that was found, so on this face every site can act as the step's edge, and the terraces have no paths of their own. As the precursor lands, a ligand already lets go of much of its hold on the metal, so its binding includes that, and its first barriers aren't those of the whole molecule. Whether a search finds such a form is partly chance, and can make similar precursors' binding differ by over 2 eV. The precursor's carbon has no sink in the model's main runs, so any that stays shuts the face, and limits the growth by assumption. A lack of deposition by the precursor alone, or a window's upper end, is therefore no sign that it's stable. Only bare C atoms and chains become graphite, so any other fragments can jam the face, and delay that by over 100 K."}, {"member": "Ru(C6H6)(chd)", "note": "No temperature can be given in rev-vdW-DF2, r²SCAN+rVV10, optB88-vdW and RPBE. In the model all sites are alike, and each fragment and top has the best place that was found, so on this face every site can act as the step's edge, and the terraces have no paths of their own. As the precursor lands, a ligand already lets go of much of its hold on the metal, so its binding includes that, and its first barriers aren't those of the whole molecule. Whether a search finds such a form is partly chance, and can make similar precursors' binding differ by over 2 eV. The precursor's carbon has no sink in the model's main runs, so any that stays shuts the face, and limits the growth by assumption. A lack of deposition by the precursor alone, or a window's upper end, is therefore no sign that it's stable. Only bare C atoms and chains become graphite, so any other fragments can jam the face, and delay that by over 100 K."}, {"member": "Ru(CH2CHCHCH2)(PhEt)", "note": "No temperature can be given in rev-vdW-DF2, r²SCAN+rVV10, optB88-vdW and RPBE. In the model all sites are alike, and each fragment and top has the best place that was found, so on this face every site can act as the step's edge, and the terraces have no paths of their own. As the precursor lands, a ligand already lets go of much of its hold on the metal, so its binding includes that, and its first barriers aren't those of the whole molecule. Whether a search finds such a form is partly chance, and can make similar precursors' binding differ by over 2 eV. The precursor's carbon has no sink in the model's main runs, so any that stays shuts the face, and limits the growth by assumption. A lack of deposition by the precursor alone, or a window's upper end, is therefore no sign that it's stable. In the other limit, if its carbon can also become graphite with no barrier, which may be too easy, the precursor alone first goes on depositing at 625 °C in rev-vdW-DF2. Only bare C atoms and chains become graphite, so any other fragments can jam the face, and delay that by over 100 K."}, {"member": "Ru(EtCp)(dmpd)", "note": "No temperature can be given in rev-vdW-DF2, r²SCAN+rVV10, optB88-vdW and RPBE. In the model all sites are alike, and each fragment and top has the best place that was found, so on this face every site can act as the step's edge, and the terraces have no paths of their own. As the precursor lands, a ligand already lets go of much of its hold on the metal, so its binding includes that, and its first barriers aren't those of the whole molecule. Whether a search finds such a form is partly chance, and can make similar precursors' binding differ by over 2 eV. The precursor's carbon has no sink in the model's main runs, so any that stays shuts the face, and limits the growth by assumption. A lack of deposition by the precursor alone, or a window's upper end, is therefore no sign that it's stable. In the other limit, if its carbon can also become graphite with no barrier, which may be too easy, the precursor alone first goes on depositing at 275 °C in rev-vdW-DF2. Only bare C atoms and chains become graphite, so any other fragments can jam the face, and delay that by over 100 K."}, {"member": "Ru(EtCp)2", "note": "No temperature can be given in rev-vdW-DF2, r²SCAN+rVV10, optB88-vdW and RPBE. In the model all sites are alike, and each fragment and top has the best place that was found, so on this face every site can act as the step's edge, and the terraces have no paths of their own. As the precursor lands, a ligand already lets go of much of its hold on the metal, so its binding includes that, and its first barriers aren't those of the whole molecule. Whether a search finds such a form is partly chance, and can make similar precursors' binding differ by over 2 eV. The precursor's carbon has no sink in the model's main runs, so any that stays shuts the face, and limits the growth by assumption. A lack of deposition by the precursor alone, or a window's upper end, is therefore no sign that it's stable. Only bare C atoms and chains become graphite, so any other fragments can jam the face, and delay that by over 100 K."}, {"member": "Ru(Me-amd)2(CO)2", "note": "No temperature can be given in rev-vdW-DF2, r²SCAN+rVV10 and optB88-vdW. In the model all sites are alike, and each fragment and top has the best place that was found, so on this face every site can act as the step's edge, and the terraces have no paths of their own. As the precursor lands, a ligand already lets go of much of its hold on the metal, so its binding includes that, and its first barriers aren't those of the whole molecule. Whether a search finds such a form is partly chance, and can make similar precursors' binding differ by over 2 eV. The precursor's carbon has no sink in the model's main runs, so any that stays shuts the face, and limits the growth by assumption. A lack of deposition by the precursor alone, or a window's upper end, is therefore no sign that it's stable. In the other limit, if its carbon can also become graphite with no barrier, which may be too easy, the precursor alone first goes on depositing at 125 °C in rev-vdW-DF2. Only bare C atoms and chains become graphite, so any other fragments can jam the face, and delay that by over 100 K."}, {"member": "Ru(PhEt)(chd)", "note": "No temperature can be given in rev-vdW-DF2. At 200 °C in r²SCAN+rVV10 the deposit rises in step with the precursor's dose, though the precursor alone deposits almost nothing. That run has only the shared steps, and may crowd the precursor's own O, N or Si differently, so either result may be false. In the model all sites are alike, and each fragment and top has the best place that was found, so on this face every site can act as the step's edge, and the terraces have no paths of their own. As the precursor lands, a ligand already lets go of much of its hold on the metal, so its binding includes that, and its first barriers aren't those of the whole molecule. Whether a search finds such a form is partly chance, and can make similar precursors' binding differ by over 2 eV. The precursor's carbon has no sink in the model's main runs, so any that stays shuts the face, and limits the growth by assumption. A lack of deposition by the precursor alone, or a window's upper end, is therefore no sign that it's stable. In the other limit, if its carbon can also become graphite with no barrier, which may be too easy, the precursor alone first goes on depositing at 275 °C in rev-vdW-DF2. Only bare C atoms and chains become graphite, so any other fragments can jam the face, and delay that by over 100 K.", "optB88-vdW": 423.0, "RPBE": 473.0}, {"member": "Ru(acac)2(CO)2", "note": "No temperature can be given in rev-vdW-DF2, r²SCAN+rVV10, optB88-vdW and RPBE. In the model all sites are alike, and each fragment and top has the best place that was found, so on this face every site can act as the step's edge, and the terraces have no paths of their own. The precursor's carbon has no sink in the model's main runs, so any that stays shuts the face, and limits the growth by assumption. A lack of deposition by the precursor alone, or a window's upper end, is therefore no sign that it's stable. Only bare C atoms and chains become graphite, so any other fragments can jam the face, and delay that by over 100 K."}, {"member": "Ru(acac)3", "note": "No temperature can be given in rev-vdW-DF2, r²SCAN+rVV10, optB88-vdW and RPBE. In the model all sites are alike, and each fragment and top has the best place that was found, so on this face every site can act as the step's edge, and the terraces have no paths of their own. As the precursor lands, a ligand already lets go of much of its hold on the metal, so its binding includes that, and its first barriers aren't those of the whole molecule. Whether a search finds such a form is partly chance, and can make similar precursors' binding differ by over 2 eV. The precursor's carbon has no sink in the model's main runs, so any that stays shuts the face, and limits the growth by assumption. A lack of deposition by the precursor alone, or a window's upper end, is therefore no sign that it's stable. Only bare C atoms and chains become graphite, so any other fragments can jam the face, and delay that by over 100 K."}, {"member": "Ru(chd)(CO)3", "note": "Perhaps lower in rev-vdW-DF2, optB88-vdW and RPBE. In the model all sites are alike, and each fragment and top has the best place that was found, so on this face every site can act as the step's edge, and the terraces have no paths of their own. As the precursor lands, a ligand already lets go of much of its hold on the metal, so its binding includes that, and its first barriers aren't those of the whole molecule. Whether a search finds such a form is partly chance, and can make similar precursors' binding differ by over 2 eV. The precursor's carbon has no sink in the model's main runs, so any that stays shuts the face, and limits the growth by assumption. A lack of deposition by the precursor alone, or a window's upper end, is therefore no sign that it's stable. In the other limit, if its carbon can also become graphite with no barrier, which may be too easy, the precursor alone first goes on depositing at 50 °C in rev-vdW-DF2. Only bare C atoms and chains become graphite, so any other fragments can jam the face, and delay that by over 100 K.", "r²SCAN+rVV10": 348.0}, {"member": "Ru(cymene)(chd)", "note": "No temperature can be given in rev-vdW-DF2 and r²SCAN+rVV10. With shared crowding, 423 K. In the model all sites are alike, and each fragment and top has the best place that was found, so on this face every site can act as the step's edge, and the terraces have no paths of their own. As the precursor lands, a ligand already lets go of much of its hold on the metal, so its binding includes that, and its first barriers aren't those of the whole molecule. Whether a search finds such a form is partly chance, and can make similar precursors' binding differ by over 2 eV. The precursor's carbon has no sink in the model's main runs, so any that stays shuts the face, and limits the growth by assumption. A lack of deposition by the precursor alone, or a window's upper end, is therefore no sign that it's stable. Only bare C atoms and chains become graphite, so any other fragments can jam the face, and delay that by over 100 K.", "optB88-vdW": 448.0}, {"member": "Ru(dmbd)(CO)3", "note": "No temperature can be given in rev-vdW-DF2, r²SCAN+rVV10, optB88-vdW and RPBE. In the model all sites are alike, and each fragment and top has the best place that was found, so on this face every site can act as the step's edge, and the terraces have no paths of their own. As the precursor lands, a ligand already lets go of much of its hold on the metal, so its binding includes that, and its first barriers aren't those of the whole molecule. Whether a search finds such a form is partly chance, and can make similar precursors' binding differ by over 2 eV. The precursor's carbon has no sink in the model's main runs, so any that stays shuts the face, and limits the growth by assumption. A lack of deposition by the precursor alone, or a window's upper end, is therefore no sign that it's stable. In the other limit, if its carbon can also become graphite with no barrier, which may be too easy, the precursor alone first goes on depositing at 200 °C in rev-vdW-DF2. Only bare C atoms and chains become graphite, so any other fragments can jam the face, and delay that by over 100 K."}, {"member": "Ru(dmpd)2", "note": "No temperature can be given in rev-vdW-DF2, r²SCAN+rVV10, optB88-vdW and RPBE. In the model all sites are alike, and each fragment and top has the best place that was found, so on this face every site can act as the step's edge, and the terraces have no paths of their own. As the precursor lands, a ligand already lets go of much of its hold on the metal, so its binding includes that, and its first barriers aren't those of the whole molecule. Whether a search finds such a form is partly chance, and can make similar precursors' binding differ by over 2 eV. The precursor's carbon has no sink in the model's main runs, so any that stays shuts the face, and limits the growth by assumption. A lack of deposition by the precursor alone, or a window's upper end, is therefore no sign that it's stable. Only bare C atoms and chains become graphite, so any other fragments can jam the face, and delay that by over 100 K."}, {"member": "Ru(tmm)(CO)3", "note": "No temperature can be given in rev-vdW-DF2, r²SCAN+rVV10, optB88-vdW and RPBE. In the model all sites are alike, and each fragment and top has the best place that was found, so on this face every site can act as the step's edge, and the terraces have no paths of their own. As the precursor lands, a ligand already lets go of much of its hold on the metal, so its binding includes that, and its first barriers aren't those of the whole molecule. Whether a search finds such a form is partly chance, and can make similar precursors' binding differ by over 2 eV. The precursor's carbon has no sink in the model's main runs, so any that stays shuts the face, and limits the growth by assumption. A lack of deposition by the precursor alone, or a window's upper end, is therefore no sign that it's stable. In the other limit, if its carbon can also become graphite with no barrier, which may be too easy, the precursor alone first goes on depositing at 125 °C in rev-vdW-DF2. Only bare C atoms and chains become graphite, so any other fragments can jam the face, and delay that by over 100 K."}, {"member": "RuCp2", "note": "No temperature can be given in rev-vdW-DF2, r²SCAN+rVV10, optB88-vdW and RPBE. In the model all sites are alike, and each fragment and top has the best place that was found, so on this face every site can act as the step's edge, and the terraces have no paths of their own. As the precursor lands, a ligand already lets go of much of its hold on the metal, so its binding includes that, and its first barriers aren't those of the whole molecule. Whether a search finds such a form is partly chance, and can make similar precursors' binding differ by over 2 eV. The precursor's carbon has no sink in the model's main runs, so any that stays shuts the face, and limits the growth by assumption. A lack of deposition by the precursor alone, or a window's upper end, is therefore no sign that it's stable. Only bare C atoms and chains become graphite, so any other fragments can jam the face, and delay that by over 100 K."}, {"member": "RuO4", "note": "None up to 923 K in RPBE. In the model all sites are alike, and each fragment and top has the best place that was found, so on this face every site can act as the step's edge, and the terraces have no paths of their own. RuO3 leaves as fast as its vapour pressure in the model allows at 425 to 650 °C in rev-vdW-DF2; 625 to 650 °C in r²SCAN+rVV10; 450 to 650 °C in optB88-vdW. That rate is an upper bound, and the pressure can be several powers of ten off, so any etching, onset or end of growth there is unsure. It's crowded by its footprint, a rough rule on which the growth can depend strongly.", "rev-vdW-DF2": 648.0, "r²SCAN+rVV10": 698.0, "optB88-vdW": 648.0}]}, {"quantity": "the lowest temperature at which one dose of the precursor by itself leaves a C atom a nm² in broken ligands, in K", "methods_and_checks": ["Our own mean-field simulations of thermal ALD on one face of the film, every 25 °C from 50 to 650 °C, with rate constants from plane-wave DFT: rev-vdW-DF2's structures and vibrations, and each functional's single points. Doses are 10 Pa of the precursor for 2 s and 100 Pa of each co-reactant for 10 s. optB88-vdW is close kin to rev-vdW-DF2, and RPBE has no dispersion, which can give a molecule a false barrier to landing. The model has only the film's own surface and buries free carbon only where a quantity says so, so it can miss the decomposition that ends a real window. It assumes that by-products never return, so that an uphill cycle can run, that a dose of Si or B limits itself, and that just one layer of a compound film can react in a cycle, and mixes freely. It also assumes that H and a co-reactant's own species don't crowd the precursor's, though in DFT's layers they do. Many windows rest on that, so a note gives rev-vdW-DF2's value with shared crowding where it differs. Each cycle has its own list of steps, whose choice can change a carbon-bearing precursor's growth hundreds of times, and decide whether there is any. A full layer can jam, since a step's products need their whole size in it, which can give a false lack of growth. Growth can be very sensitive to those sizes: making one residue 7% smaller cut one cycle's a hundredfold, and giving fragments that differ only in H their own sizes, in place of one, moved some onsets by over 200 K, in several functionals alike. Growth counts as the film's where it's near its composition, the precursor doesn't go on depositing with its residues, and no one foreign solid stays favoured, with over one atom a nm² of its foreign elements on the face, through all the doses (in unlimited growth, the precursor's) of the last cycle, or of most of the last ones where they swing. One usually is after some dose, so a real film may be impure. Growth doesn't count as self-limited where a longer dose of the precursor, or of a co-reactant with Al or Zn, was found to raise the deposit steeply, to several layers. All four functionals put every checked deposition from a halide, a carbonyl or RuO4 too far uphill, by about half of its enthalpy's mean size, so a lack of growth, or etching, may be false even where they agree. This model missed our pass mark against published processes (70% of each outcome right, and temperatures within 50 K, better than guessing their median and 75% in order). So did an earlier version, whose cases guided its changes. It ran at its own doses, on flat faces, and is fitted to no case, but wasn't built blind to any. Growth counted, self-limited or not, at any temperature that the paper tried, unless one foreign solid stayed favoured. The figures are rev-vdW-DF2's. Its new cases are too few for a pass. Of 6 processes that grew the metal, it grew it in 3, but all of those are just old cases with one more dose. In 6 that grew an oxide or a nitride, it grew no metal, but nothing else either. For 7 precursors, its temperatures of decomposition were a mean 219 K from the published ones (42% of the absolute temperature; +162 K with its sign), or 120 K (23%; +40 K) if their carbon can become graphite, against 85 K for guessing their median. Many of the published ones are only upper bounds, and one is disputed. On the old cases, which are no test of the changes, it grew the metal in 19 of the 24 that did (RPBE in 4, and rev-vdW-DF2 in 2 if every adsorbate crowds every other), and wrongly in 3 of the 11 that didn't. It was off by 78 K (16%; +58 K) in 18 lowest reported temperatures of growth, against 47 K for guessing, and by 267 K (50%; +255 K) in 8 of decomposition, or 126 K (24%; +37 K) with graphite, against 86 K. Temperatures outside 50 to 650 °C count as those ends, and without graphite 9 of the 15 precursors didn't decompose below 650 °C. Most of the processes that grew the metal burn the ligands of Ru, Rh or Ir, and none confirms the model's growth from a chloride, or of a silicide or an aluminide. The model also missed our pass mark on published processes for Co, Cu, Ni, Pt, W and four nitrides, with no silicide or aluminide among them. They were listed beforehand, but the model was then changed after runs on closely related cycles, and a few weren't calculated. In rev-vdW-DF2 it grew the metal in 13 of 15 that did (7 if every adsorbate crowds every other, and 4 in RPBE), though two of those were only a Cu precursor's own decomposition. The count stayed at 13 until more of nitrogen's steps were added, which made it 14, but that came after these results had been seen, so the gain is no test. It grew the metal in just 2 of 12 more that had been set aside as poorer tests. It grew a conducting nitride in 2 of 10 that did, and only from 450 °C. Of 28 that gave an oxide, another nitride or nothing, it wrongly grew the conductor in 11 (4 with that crowding), and nothing in 14. With O₂ or O₃ as the only co-reactant, all 12 processes of Co, Cu, Ni and W really gave oxides, but it gave the metal in 7. It was off by a mean 122 K (23% of the absolute temperature; +89 K with its sign) in 11 lowest reported temperatures of growth, most of all on the nitrides, against 79 K for guessing their median. In 11 temperatures of decomposition, many only bounds and none on Cu or Ni, it was off by 264 K (51%; +264 K), or 135 K (26%; +84 K) with graphite, against 66 K. Those figures count as 650 °C the 2 that didn't grow below that, and the 7 that didn't decompose (1 with graphite)."], "members": [{"member": "Ru(C2H5)Cp(CO)2", "note": "Perhaps lower in rev-vdW-DF2, r²SCAN+rVV10, optB88-vdW and RPBE. In the model all sites are alike, and each fragment and top has the best place that was found, so on this face every site can act as the step's edge, and the terraces have no paths of their own. As the precursor lands, a ligand already lets go of much of its hold on the metal, so its binding includes that, and its first barriers aren't those of the whole molecule. Whether a search finds such a form is partly chance, and can make similar precursors' binding differ by over 2 eV. The precursor's carbon has no sink in the model's main runs, so any that stays shuts the face, and limits the growth by assumption. A lack of deposition by the precursor alone, or a window's upper end, is therefore no sign that it's stable. Only bare C atoms and chains become graphite, so any other fragments can jam the face, and delay that by over 100 K."}, {"member": "Ru(C6H6)(chd)", "note": "Perhaps lower in rev-vdW-DF2, r²SCAN+rVV10 and optB88-vdW. In the model all sites are alike, and each fragment and top has the best place that was found, so on this face every site can act as the step's edge, and the terraces have no paths of their own. As the precursor lands, a ligand already lets go of much of its hold on the metal, so its binding includes that, and its first barriers aren't those of the whole molecule. Whether a search finds such a form is partly chance, and can make similar precursors' binding differ by over 2 eV. The precursor's carbon has no sink in the model's main runs, so any that stays shuts the face, and limits the growth by assumption. A lack of deposition by the precursor alone, or a window's upper end, is therefore no sign that it's stable. Only bare C atoms and chains become graphite, so any other fragments can jam the face, and delay that by over 100 K.", "RPBE": 373.0}, {"member": "Ru(CH2CHCHCH2)(PhEt)", "note": "Perhaps lower in rev-vdW-DF2, r²SCAN+rVV10, optB88-vdW and RPBE. In the model all sites are alike, and each fragment and top has the best place that was found, so on this face every site can act as the step's edge, and the terraces have no paths of their own. As the precursor lands, a ligand already lets go of much of its hold on the metal, so its binding includes that, and its first barriers aren't those of the whole molecule. Whether a search finds such a form is partly chance, and can make similar precursors' binding differ by over 2 eV. The precursor's carbon has no sink in the model's main runs, so any that stays shuts the face, and limits the growth by assumption. A lack of deposition by the precursor alone, or a window's upper end, is therefore no sign that it's stable. In the other limit, if its carbon can also become graphite with no barrier, which may be too easy, the precursor alone first goes on depositing at 625 °C in rev-vdW-DF2. Only bare C atoms and chains become graphite, so any other fragments can jam the face, and delay that by over 100 K."}, {"member": "Ru(EtCp)(dmpd)", "note": "Perhaps lower in rev-vdW-DF2, r²SCAN+rVV10, optB88-vdW and RPBE. In the model all sites are alike, and each fragment and top has the best place that was found, so on this face every site can act as the step's edge, and the terraces have no paths of their own. As the precursor lands, a ligand already lets go of much of its hold on the metal, so its binding includes that, and its first barriers aren't those of the whole molecule. Whether a search finds such a form is partly chance, and can make similar precursors' binding differ by over 2 eV. The precursor's carbon has no sink in the model's main runs, so any that stays shuts the face, and limits the growth by assumption. A lack of deposition by the precursor alone, or a window's upper end, is therefore no sign that it's stable. In the other limit, if its carbon can also become graphite with no barrier, which may be too easy, the precursor alone first goes on depositing at 275 °C in rev-vdW-DF2. Only bare C atoms and chains become graphite, so any other fragments can jam the face, and delay that by over 100 K."}, {"member": "Ru(EtCp)2", "note": "Perhaps lower in rev-vdW-DF2, r²SCAN+rVV10 and optB88-vdW. In the model all sites are alike, and each fragment and top has the best place that was found, so on this face every site can act as the step's edge, and the terraces have no paths of their own. As the precursor lands, a ligand already lets go of much of its hold on the metal, so its binding includes that, and its first barriers aren't those of the whole molecule. Whether a search finds such a form is partly chance, and can make similar precursors' binding differ by over 2 eV. The precursor's carbon has no sink in the model's main runs, so any that stays shuts the face, and limits the growth by assumption. A lack of deposition by the precursor alone, or a window's upper end, is therefore no sign that it's stable. Only bare C atoms and chains become graphite, so any other fragments can jam the face, and delay that by over 100 K."}, {"member": "Ru(Me-amd)2(CO)2", "note": "Perhaps lower in rev-vdW-DF2, r²SCAN+rVV10, optB88-vdW and RPBE. In the model all sites are alike, and each fragment and top has the best place that was found, so on this face every site can act as the step's edge, and the terraces have no paths of their own. As the precursor lands, a ligand already lets go of much of its hold on the metal, so its binding includes that, and its first barriers aren't those of the whole molecule. Whether a search finds such a form is partly chance, and can make similar precursors' binding differ by over 2 eV. The precursor's carbon has no sink in the model's main runs, so any that stays shuts the face, and limits the growth by assumption. A lack of deposition by the precursor alone, or a window's upper end, is therefore no sign that it's stable. In the other limit, if its carbon can also become graphite with no barrier, which may be too easy, the precursor alone first goes on depositing at 125 °C in rev-vdW-DF2. Only bare C atoms and chains become graphite, so any other fragments can jam the face, and delay that by over 100 K."}, {"member": "Ru(PhEt)(chd)", "note": "Perhaps lower in rev-vdW-DF2, r²SCAN+rVV10, optB88-vdW and RPBE. At 200 °C in r²SCAN+rVV10 the deposit rises in step with the precursor's dose, though the precursor alone deposits almost nothing. That run has only the shared steps, and may crowd the precursor's own O, N or Si differently, so either result may be false. In the model all sites are alike, and each fragment and top has the best place that was found, so on this face every site can act as the step's edge, and the terraces have no paths of their own. As the precursor lands, a ligand already lets go of much of its hold on the metal, so its binding includes that, and its first barriers aren't those of the whole molecule. Whether a search finds such a form is partly chance, and can make similar precursors' binding differ by over 2 eV. The precursor's carbon has no sink in the model's main runs, so any that stays shuts the face, and limits the growth by assumption. A lack of deposition by the precursor alone, or a window's upper end, is therefore no sign that it's stable. In the other limit, if its carbon can also become graphite with no barrier, which may be too easy, the precursor alone first goes on depositing at 275 °C in rev-vdW-DF2. Only bare C atoms and chains become graphite, so any other fragments can jam the face, and delay that by over 100 K."}, {"member": "Ru(acac)2(CO)2", "note": "Perhaps lower in rev-vdW-DF2, r²SCAN+rVV10, optB88-vdW and RPBE. In the model all sites are alike, and each fragment and top has the best place that was found, so on this face every site can act as the step's edge, and the terraces have no paths of their own. The precursor's carbon has no sink in the model's main runs, so any that stays shuts the face, and limits the growth by assumption. A lack of deposition by the precursor alone, or a window's upper end, is therefore no sign that it's stable. Only bare C atoms and chains become graphite, so any other fragments can jam the face, and delay that by over 100 K."}, {"member": "Ru(acac)3", "note": "Perhaps lower in rev-vdW-DF2, r²SCAN+rVV10, optB88-vdW and RPBE. In the model all sites are alike, and each fragment and top has the best place that was found, so on this face every site can act as the step's edge, and the terraces have no paths of their own. As the precursor lands, a ligand already lets go of much of its hold on the metal, so its binding includes that, and its first barriers aren't those of the whole molecule. Whether a search finds such a form is partly chance, and can make similar precursors' binding differ by over 2 eV. The precursor's carbon has no sink in the model's main runs, so any that stays shuts the face, and limits the growth by assumption. A lack of deposition by the precursor alone, or a window's upper end, is therefore no sign that it's stable. Only bare C atoms and chains become graphite, so any other fragments can jam the face, and delay that by over 100 K."}, {"member": "Ru(chd)(CO)3", "note": "In the model all sites are alike, and each fragment and top has the best place that was found, so on this face every site can act as the step's edge, and the terraces have no paths of their own. As the precursor lands, a ligand already lets go of much of its hold on the metal, so its binding includes that, and its first barriers aren't those of the whole molecule. Whether a search finds such a form is partly chance, and can make similar precursors' binding differ by over 2 eV. The precursor's carbon has no sink in the model's main runs, so any that stays shuts the face, and limits the growth by assumption. A lack of deposition by the precursor alone, or a window's upper end, is therefore no sign that it's stable. In the other limit, if its carbon can also become graphite with no barrier, which may be too easy, the precursor alone first goes on depositing at 50 °C in rev-vdW-DF2. Only bare C atoms and chains become graphite, so any other fragments can jam the face, and delay that by over 100 K.", "rev-vdW-DF2": 348.0, "optB88-vdW": 373.0}, {"member": "Ru(cymene)(chd)", "note": "Perhaps lower in rev-vdW-DF2, r²SCAN+rVV10, optB88-vdW and RPBE. In the model all sites are alike, and each fragment and top has the best place that was found, so on this face every site can act as the step's edge, and the terraces have no paths of their own. As the precursor lands, a ligand already lets go of much of its hold on the metal, so its binding includes that, and its first barriers aren't those of the whole molecule. Whether a search finds such a form is partly chance, and can make similar precursors' binding differ by over 2 eV. The precursor's carbon has no sink in the model's main runs, so any that stays shuts the face, and limits the growth by assumption. A lack of deposition by the precursor alone, or a window's upper end, is therefore no sign that it's stable. Only bare C atoms and chains become graphite, so any other fragments can jam the face, and delay that by over 100 K."}, {"member": "Ru(dmbd)(CO)3", "note": "Perhaps lower in rev-vdW-DF2, r²SCAN+rVV10, optB88-vdW and RPBE. In the model all sites are alike, and each fragment and top has the best place that was found, so on this face every site can act as the step's edge, and the terraces have no paths of their own. As the precursor lands, a ligand already lets go of much of its hold on the metal, so its binding includes that, and its first barriers aren't those of the whole molecule. Whether a search finds such a form is partly chance, and can make similar precursors' binding differ by over 2 eV. The precursor's carbon has no sink in the model's main runs, so any that stays shuts the face, and limits the growth by assumption. A lack of deposition by the precursor alone, or a window's upper end, is therefore no sign that it's stable. In the other limit, if its carbon can also become graphite with no barrier, which may be too easy, the precursor alone first goes on depositing at 200 °C in rev-vdW-DF2. Only bare C atoms and chains become graphite, so any other fragments can jam the face, and delay that by over 100 K."}, {"member": "Ru(dmpd)2", "note": "Perhaps lower in rev-vdW-DF2, r²SCAN+rVV10, optB88-vdW and RPBE. In the model all sites are alike, and each fragment and top has the best place that was found, so on this face every site can act as the step's edge, and the terraces have no paths of their own. As the precursor lands, a ligand already lets go of much of its hold on the metal, so its binding includes that, and its first barriers aren't those of the whole molecule. Whether a search finds such a form is partly chance, and can make similar precursors' binding differ by over 2 eV. The precursor's carbon has no sink in the model's main runs, so any that stays shuts the face, and limits the growth by assumption. A lack of deposition by the precursor alone, or a window's upper end, is therefore no sign that it's stable. Only bare C atoms and chains become graphite, so any other fragments can jam the face, and delay that by over 100 K."}, {"member": "Ru(tmm)(CO)3", "note": "Perhaps lower in rev-vdW-DF2, r²SCAN+rVV10, optB88-vdW and RPBE. In the model all sites are alike, and each fragment and top has the best place that was found, so on this face every site can act as the step's edge, and the terraces have no paths of their own. As the precursor lands, a ligand already lets go of much of its hold on the metal, so its binding includes that, and its first barriers aren't those of the whole molecule. Whether a search finds such a form is partly chance, and can make similar precursors' binding differ by over 2 eV. The precursor's carbon has no sink in the model's main runs, so any that stays shuts the face, and limits the growth by assumption. A lack of deposition by the precursor alone, or a window's upper end, is therefore no sign that it's stable. In the other limit, if its carbon can also become graphite with no barrier, which may be too easy, the precursor alone first goes on depositing at 125 °C in rev-vdW-DF2. Only bare C atoms and chains become graphite, so any other fragments can jam the face, and delay that by over 100 K."}, {"member": "RuCp2", "note": "Perhaps lower in rev-vdW-DF2, r²SCAN+rVV10, optB88-vdW and RPBE. In the model all sites are alike, and each fragment and top has the best place that was found, so on this face every site can act as the step's edge, and the terraces have no paths of their own. As the precursor lands, a ligand already lets go of much of its hold on the metal, so its binding includes that, and its first barriers aren't those of the whole molecule. Whether a search finds such a form is partly chance, and can make similar precursors' binding differ by over 2 eV. The precursor's carbon has no sink in the model's main runs, so any that stays shuts the face, and limits the growth by assumption. A lack of deposition by the precursor alone, or a window's upper end, is therefore no sign that it's stable. Only bare C atoms and chains become graphite, so any other fragments can jam the face, and delay that by over 100 K."}]}, {"quantity": "the lowest temperature at which the precursor by itself goes on depositing if its carbon can also become graphite with no barrier, in K", "methods_and_checks": ["Our own mean-field simulations of thermal ALD on one face of the film, every 25 °C from 50 to 650 °C, with rate constants from plane-wave DFT: rev-vdW-DF2's structures and vibrations, and each functional's single points. Doses are 10 Pa of the precursor for 2 s and 100 Pa of each co-reactant for 10 s. optB88-vdW is close kin to rev-vdW-DF2, and RPBE has no dispersion, which can give a molecule a false barrier to landing. The model has only the film's own surface and buries free carbon only where a quantity says so, so it can miss the decomposition that ends a real window. It assumes that by-products never return, so that an uphill cycle can run, that a dose of Si or B limits itself, and that just one layer of a compound film can react in a cycle, and mixes freely. It also assumes that H and a co-reactant's own species don't crowd the precursor's, though in DFT's layers they do. Many windows rest on that, so a note gives rev-vdW-DF2's value with shared crowding where it differs. Each cycle has its own list of steps, whose choice can change a carbon-bearing precursor's growth hundreds of times, and decide whether there is any. A full layer can jam, since a step's products need their whole size in it, which can give a false lack of growth. Growth can be very sensitive to those sizes: making one residue 7% smaller cut one cycle's a hundredfold, and giving fragments that differ only in H their own sizes, in place of one, moved some onsets by over 200 K, in several functionals alike. Growth counts as the film's where it's near its composition, the precursor doesn't go on depositing with its residues, and no one foreign solid stays favoured, with over one atom a nm² of its foreign elements on the face, through all the doses (in unlimited growth, the precursor's) of the last cycle, or of most of the last ones where they swing. One usually is after some dose, so a real film may be impure. Growth doesn't count as self-limited where a longer dose of the precursor, or of a co-reactant with Al or Zn, was found to raise the deposit steeply, to several layers. All four functionals put every checked deposition from a halide, a carbonyl or RuO4 too far uphill, by about half of its enthalpy's mean size, so a lack of growth, or etching, may be false even where they agree. This model missed our pass mark against published processes (70% of each outcome right, and temperatures within 50 K, better than guessing their median and 75% in order). So did an earlier version, whose cases guided its changes. It ran at its own doses, on flat faces, and is fitted to no case, but wasn't built blind to any. Growth counted, self-limited or not, at any temperature that the paper tried, unless one foreign solid stayed favoured. The figures are rev-vdW-DF2's. Its new cases are too few for a pass. Of 6 processes that grew the metal, it grew it in 3, but all of those are just old cases with one more dose. In 6 that grew an oxide or a nitride, it grew no metal, but nothing else either. For 7 precursors, its temperatures of decomposition were a mean 219 K from the published ones (42% of the absolute temperature; +162 K with its sign), or 120 K (23%; +40 K) if their carbon can become graphite, against 85 K for guessing their median. Many of the published ones are only upper bounds, and one is disputed. On the old cases, which are no test of the changes, it grew the metal in 19 of the 24 that did (RPBE in 4, and rev-vdW-DF2 in 2 if every adsorbate crowds every other), and wrongly in 3 of the 11 that didn't. It was off by 78 K (16%; +58 K) in 18 lowest reported temperatures of growth, against 47 K for guessing, and by 267 K (50%; +255 K) in 8 of decomposition, or 126 K (24%; +37 K) with graphite, against 86 K. Temperatures outside 50 to 650 °C count as those ends, and without graphite 9 of the 15 precursors didn't decompose below 650 °C. Most of the processes that grew the metal burn the ligands of Ru, Rh or Ir, and none confirms the model's growth from a chloride, or of a silicide or an aluminide. The model also missed our pass mark on published processes for Co, Cu, Ni, Pt, W and four nitrides, with no silicide or aluminide among them. They were listed beforehand, but the model was then changed after runs on closely related cycles, and a few weren't calculated. In rev-vdW-DF2 it grew the metal in 13 of 15 that did (7 if every adsorbate crowds every other, and 4 in RPBE), though two of those were only a Cu precursor's own decomposition. The count stayed at 13 until more of nitrogen's steps were added, which made it 14, but that came after these results had been seen, so the gain is no test. It grew the metal in just 2 of 12 more that had been set aside as poorer tests. It grew a conducting nitride in 2 of 10 that did, and only from 450 °C. Of 28 that gave an oxide, another nitride or nothing, it wrongly grew the conductor in 11 (4 with that crowding), and nothing in 14. With O₂ or O₃ as the only co-reactant, all 12 processes of Co, Cu, Ni and W really gave oxides, but it gave the metal in 7. It was off by a mean 122 K (23% of the absolute temperature; +89 K with its sign) in 11 lowest reported temperatures of growth, most of all on the nitrides, against 79 K for guessing their median. In 11 temperatures of decomposition, many only bounds and none on Cu or Ni, it was off by 264 K (51%; +264 K), or 135 K (26%; +84 K) with graphite, against 66 K. Those figures count as 650 °C the 2 that didn't grow below that, and the 7 that didn't decompose (1 with graphite)."], "members": [{"member": "Ru(C2H5)Cp(CO)2", "note": "In the model all sites are alike, and each fragment and top has the best place that was found, so on this face every site can act as the step's edge, and the terraces have no paths of their own. As the precursor lands, a ligand already lets go of much of its hold on the metal, so its binding includes that, and its first barriers aren't those of the whole molecule. Whether a search finds such a form is partly chance, and can make similar precursors' binding differ by over 2 eV. The precursor's carbon has no sink in the model's main runs, so any that stays shuts the face, and limits the growth by assumption. A lack of deposition by the precursor alone, or a window's upper end, is therefore no sign that it's stable. Only bare C atoms and chains become graphite, so any other fragments can jam the face, and delay that by over 100 K.", "rev-vdW-DF2": 573.0, "r²SCAN+rVV10": 623.0, "optB88-vdW": 573.0}, {"member": "Ru(C6H6)(chd)", "note": "In the model all sites are alike, and each fragment and top has the best place that was found, so on this face every site can act as the step's edge, and the terraces have no paths of their own. As the precursor lands, a ligand already lets go of much of its hold on the metal, so its binding includes that, and its first barriers aren't those of the whole molecule. Whether a search finds such a form is partly chance, and can make similar precursors' binding differ by over 2 eV. The precursor's carbon has no sink in the model's main runs, so any that stays shuts the face, and limits the growth by assumption. A lack of deposition by the precursor alone, or a window's upper end, is therefore no sign that it's stable. Only bare C atoms and chains become graphite, so any other fragments can jam the face, and delay that by over 100 K.", "rev-vdW-DF2": 573.0, "r²SCAN+rVV10": 623.0, "optB88-vdW": 573.0, "RPBE": 498.0}, {"member": "Ru(CH2CHCHCH2)(PhEt)", "note": "No temperature can be given in r²SCAN+rVV10. With shared crowding, 423 K. In the model all sites are alike, and each fragment and top has the best place that was found, so on this face every site can act as the step's edge, and the terraces have no paths of their own. As the precursor lands, a ligand already lets go of much of its hold on the metal, so its binding includes that, and its first barriers aren't those of the whole molecule. Whether a search finds such a form is partly chance, and can make similar precursors' binding differ by over 2 eV. The precursor's carbon has no sink in the model's main runs, so any that stays shuts the face, and limits the growth by assumption. A lack of deposition by the precursor alone, or a window's upper end, is therefore no sign that it's stable. In the other limit, if its carbon can also become graphite with no barrier, which may be too easy, the precursor alone first goes on depositing at 625 °C in rev-vdW-DF2. Only bare C atoms and chains become graphite, so any other fragments can jam the face, and delay that by over 100 K.", "rev-vdW-DF2": 898.0, "optB88-vdW": 473.0, "RPBE": 473.0}, {"member": "Ru(EtCp)(dmpd)", "note": "In the model all sites are alike, and each fragment and top has the best place that was found, so on this face every site can act as the step's edge, and the terraces have no paths of their own. As the precursor lands, a ligand already lets go of much of its hold on the metal, so its binding includes that, and its first barriers aren't those of the whole molecule. Whether a search finds such a form is partly chance, and can make similar precursors' binding differ by over 2 eV. The precursor's carbon has no sink in the model's main runs, so any that stays shuts the face, and limits the growth by assumption. A lack of deposition by the precursor alone, or a window's upper end, is therefore no sign that it's stable. In the other limit, if its carbon can also become graphite with no barrier, which may be too easy, the precursor alone first goes on depositing at 275 °C in rev-vdW-DF2. Only bare C atoms and chains become graphite, so any other fragments can jam the face, and delay that by over 100 K.", "r²SCAN+rVV10": 598.0, "optB88-vdW": 573.0}, {"member": "Ru(EtCp)2", "note": "In the model all sites are alike, and each fragment and top has the best place that was found, so on this face every site can act as the step's edge, and the terraces have no paths of their own. As the precursor lands, a ligand already lets go of much of its hold on the metal, so its binding includes that, and its first barriers aren't those of the whole molecule. Whether a search finds such a form is partly chance, and can make similar precursors' binding differ by over 2 eV. The precursor's carbon has no sink in the model's main runs, so any that stays shuts the face, and limits the growth by assumption. A lack of deposition by the precursor alone, or a window's upper end, is therefore no sign that it's stable. Only bare C atoms and chains become graphite, so any other fragments can jam the face, and delay that by over 100 K.", "rev-vdW-DF2": 573.0, "r²SCAN+rVV10": 623.0, "optB88-vdW": 573.0, "RPBE": 773.0}, {"member": "Ru(Me-amd)2(CO)2", "note": "In the model all sites are alike, and each fragment and top has the best place that was found, so on this face every site can act as the step's edge, and the terraces have no paths of their own. As the precursor lands, a ligand already lets go of much of its hold on the metal, so its binding includes that, and its first barriers aren't those of the whole molecule. Whether a search finds such a form is partly chance, and can make similar precursors' binding differ by over 2 eV. The precursor's carbon has no sink in the model's main runs, so any that stays shuts the face, and limits the growth by assumption. A lack of deposition by the precursor alone, or a window's upper end, is therefore no sign that it's stable. In the other limit, if its carbon can also become graphite with no barrier, which may be too easy, the precursor alone first goes on depositing at 125 °C in rev-vdW-DF2. Only bare C atoms and chains become graphite, so any other fragments can jam the face, and delay that by over 100 K.", "r²SCAN+rVV10": 423.0, "optB88-vdW": 448.0}, {"member": "Ru(PhEt)(chd)", "note": "At 200 °C in r²SCAN+rVV10 the deposit rises in step with the precursor's dose, though the precursor alone deposits almost nothing. That run has only the shared steps, and may crowd the precursor's own O, N or Si differently, so either result may be false. In the model all sites are alike, and each fragment and top has the best place that was found, so on this face every site can act as the step's edge, and the terraces have no paths of their own. As the precursor lands, a ligand already lets go of much of its hold on the metal, so its binding includes that, and its first barriers aren't those of the whole molecule. Whether a search finds such a form is partly chance, and can make similar precursors' binding differ by over 2 eV. The precursor's carbon has no sink in the model's main runs, so any that stays shuts the face, and limits the growth by assumption. A lack of deposition by the precursor alone, or a window's upper end, is therefore no sign that it's stable. In the other limit, if its carbon can also become graphite with no barrier, which may be too easy, the precursor alone first goes on depositing at 275 °C in rev-vdW-DF2. Only bare C atoms and chains become graphite, so any other fragments can jam the face, and delay that by over 100 K.", "optB88-vdW": 423.0, "RPBE": 473.0}, {"member": "Ru(acac)2(CO)2", "note": "No temperature can be given in RPBE. In the model all sites are alike, and each fragment and top has the best place that was found, so on this face every site can act as the step's edge, and the terraces have no paths of their own. The precursor's carbon has no sink in the model's main runs, so any that stays shuts the face, and limits the growth by assumption. A lack of deposition by the precursor alone, or a window's upper end, is therefore no sign that it's stable. Only bare C atoms and chains become graphite, so any other fragments can jam the face, and delay that by over 100 K.", "rev-vdW-DF2": 523.0, "optB88-vdW": 523.0}, {"member": "Ru(acac)3", "note": "No temperature can be given in RPBE. In the model all sites are alike, and each fragment and top has the best place that was found, so on this face every site can act as the step's edge, and the terraces have no paths of their own. As the precursor lands, a ligand already lets go of much of its hold on the metal, so its binding includes that, and its first barriers aren't those of the whole molecule. Whether a search finds such a form is partly chance, and can make similar precursors' binding differ by over 2 eV. The precursor's carbon has no sink in the model's main runs, so any that stays shuts the face, and limits the growth by assumption. A lack of deposition by the precursor alone, or a window's upper end, is therefore no sign that it's stable. Only bare C atoms and chains become graphite, so any other fragments can jam the face, and delay that by over 100 K.", "rev-vdW-DF2": 523.0, "optB88-vdW": 523.0}, {"member": "Ru(chd)(CO)3", "note": "Perhaps lower in rev-vdW-DF2, optB88-vdW and RPBE. In the model all sites are alike, and each fragment and top has the best place that was found, so on this face every site can act as the step's edge, and the terraces have no paths of their own. As the precursor lands, a ligand already lets go of much of its hold on the metal, so its binding includes that, and its first barriers aren't those of the whole molecule. Whether a search finds such a form is partly chance, and can make similar precursors' binding differ by over 2 eV. The precursor's carbon has no sink in the model's main runs, so any that stays shuts the face, and limits the growth by assumption. A lack of deposition by the precursor alone, or a window's upper end, is therefore no sign that it's stable. In the other limit, if its carbon can also become graphite with no barrier, which may be too easy, the precursor alone first goes on depositing at 50 °C in rev-vdW-DF2. Only bare C atoms and chains become graphite, so any other fragments can jam the face, and delay that by over 100 K.", "r²SCAN+rVV10": 348.0}, {"member": "Ru(cymene)(chd)", "note": "With shared crowding, 423 K. In the model all sites are alike, and each fragment and top has the best place that was found, so on this face every site can act as the step's edge, and the terraces have no paths of their own. As the precursor lands, a ligand already lets go of much of its hold on the metal, so its binding includes that, and its first barriers aren't those of the whole molecule. Whether a search finds such a form is partly chance, and can make similar precursors' binding differ by over 2 eV. The precursor's carbon has no sink in the model's main runs, so any that stays shuts the face, and limits the growth by assumption. A lack of deposition by the precursor alone, or a window's upper end, is therefore no sign that it's stable. Only bare C atoms and chains become graphite, so any other fragments can jam the face, and delay that by over 100 K.", "rev-vdW-DF2": 498.0, "optB88-vdW": 448.0}, {"member": "Ru(dmbd)(CO)3", "note": "With shared crowding, 448 K. In the model all sites are alike, and each fragment and top has the best place that was found, so on this face every site can act as the step's edge, and the terraces have no paths of their own. As the precursor lands, a ligand already lets go of much of its hold on the metal, so its binding includes that, and its first barriers aren't those of the whole molecule. Whether a search finds such a form is partly chance, and can make similar precursors' binding differ by over 2 eV. The precursor's carbon has no sink in the model's main runs, so any that stays shuts the face, and limits the growth by assumption. A lack of deposition by the precursor alone, or a window's upper end, is therefore no sign that it's stable. In the other limit, if its carbon can also become graphite with no barrier, which may be too easy, the precursor alone first goes on depositing at 200 °C in rev-vdW-DF2. Only bare C atoms and chains become graphite, so any other fragments can jam the face, and delay that by over 100 K.", "rev-vdW-DF2": 473.0, "r²SCAN+rVV10": 498.0, "optB88-vdW": 473.0, "RPBE": 473.0}, {"member": "Ru(dmpd)2", "note": "In the model all sites are alike, and each fragment and top has the best place that was found, so on this face every site can act as the step's edge, and the terraces have no paths of their own. As the precursor lands, a ligand already lets go of much of its hold on the metal, so its binding includes that, and its first barriers aren't those of the whole molecule. Whether a search finds such a form is partly chance, and can make similar precursors' binding differ by over 2 eV. The precursor's carbon has no sink in the model's main runs, so any that stays shuts the face, and limits the growth by assumption. A lack of deposition by the precursor alone, or a window's upper end, is therefore no sign that it's stable. Only bare C atoms and chains become graphite, so any other fragments can jam the face, and delay that by over 100 K.", "rev-vdW-DF2": 448.0, "r²SCAN+rVV10": 498.0, "optB88-vdW": 473.0, "RPBE": 473.0}, {"member": "Ru(tmm)(CO)3", "note": "With shared crowding, 473 K. In the model all sites are alike, and each fragment and top has the best place that was found, so on this face every site can act as the step's edge, and the terraces have no paths of their own. As the precursor lands, a ligand already lets go of much of its hold on the metal, so its binding includes that, and its first barriers aren't those of the whole molecule. Whether a search finds such a form is partly chance, and can make similar precursors' binding differ by over 2 eV. The precursor's carbon has no sink in the model's main runs, so any that stays shuts the face, and limits the growth by assumption. A lack of deposition by the precursor alone, or a window's upper end, is therefore no sign that it's stable. In the other limit, if its carbon can also become graphite with no barrier, which may be too easy, the precursor alone first goes on depositing at 125 °C in rev-vdW-DF2. Only bare C atoms and chains become graphite, so any other fragments can jam the face, and delay that by over 100 K.", "r²SCAN+rVV10": 423.0}, {"member": "RuCp2", "note": "In the model all sites are alike, and each fragment and top has the best place that was found, so on this face every site can act as the step's edge, and the terraces have no paths of their own. As the precursor lands, a ligand already lets go of much of its hold on the metal, so its binding includes that, and its first barriers aren't those of the whole molecule. Whether a search finds such a form is partly chance, and can make similar precursors' binding differ by over 2 eV. The precursor's carbon has no sink in the model's main runs, so any that stays shuts the face, and limits the growth by assumption. A lack of deposition by the precursor alone, or a window's upper end, is therefore no sign that it's stable. Only bare C atoms and chains become graphite, so any other fragments can jam the face, and delay that by over 100 K.", "rev-vdW-DF2": 573.0, "r²SCAN+rVV10": 623.0, "optB88-vdW": 573.0, "RPBE": 573.0}]}, {"quantity": "the width of the film's window of self-limited growth up to 400 °C, in K (25 for each temperature in it)", "methods_and_checks": ["Our own mean-field simulations of thermal ALD on one face of the film, every 25 °C from 50 to 650 °C, with rate constants from plane-wave DFT: rev-vdW-DF2's structures and vibrations, and each functional's single points. Doses are 10 Pa of the precursor for 2 s and 100 Pa of each co-reactant for 10 s. optB88-vdW is close kin to rev-vdW-DF2, and RPBE has no dispersion, which can give a molecule a false barrier to landing. The model has only the film's own surface and buries free carbon only where a quantity says so, so it can miss the decomposition that ends a real window. It assumes that by-products never return, so that an uphill cycle can run, that a dose of Si or B limits itself, and that just one layer of a compound film can react in a cycle, and mixes freely. It also assumes that H and a co-reactant's own species don't crowd the precursor's, though in DFT's layers they do. Many windows rest on that, so a note gives rev-vdW-DF2's value with shared crowding where it differs. Each cycle has its own list of steps, whose choice can change a carbon-bearing precursor's growth hundreds of times, and decide whether there is any. A full layer can jam, since a step's products need their whole size in it, which can give a false lack of growth. Growth can be very sensitive to those sizes: making one residue 7% smaller cut one cycle's a hundredfold, and giving fragments that differ only in H their own sizes, in place of one, moved some onsets by over 200 K, in several functionals alike. Growth counts as the film's where it's near its composition, the precursor doesn't go on depositing with its residues, and no one foreign solid stays favoured, with over one atom a nm² of its foreign elements on the face, through all the doses (in unlimited growth, the precursor's) of the last cycle, or of most of the last ones where they swing. One usually is after some dose, so a real film may be impure. Growth doesn't count as self-limited where a longer dose of the precursor, or of a co-reactant with Al or Zn, was found to raise the deposit steeply, to several layers. All four functionals put every checked deposition from a halide, a carbonyl or RuO4 too far uphill, by about half of its enthalpy's mean size, so a lack of growth, or etching, may be false even where they agree. This model missed our pass mark against published processes (70% of each outcome right, and temperatures within 50 K, better than guessing their median and 75% in order). So did an earlier version, whose cases guided its changes. It ran at its own doses, on flat faces, and is fitted to no case, but wasn't built blind to any. Growth counted, self-limited or not, at any temperature that the paper tried, unless one foreign solid stayed favoured. The figures are rev-vdW-DF2's. Its new cases are too few for a pass. Of 6 processes that grew the metal, it grew it in 3, but all of those are just old cases with one more dose. In 6 that grew an oxide or a nitride, it grew no metal, but nothing else either. For 7 precursors, its temperatures of decomposition were a mean 219 K from the published ones (42% of the absolute temperature; +162 K with its sign), or 120 K (23%; +40 K) if their carbon can become graphite, against 85 K for guessing their median. Many of the published ones are only upper bounds, and one is disputed. On the old cases, which are no test of the changes, it grew the metal in 19 of the 24 that did (RPBE in 4, and rev-vdW-DF2 in 2 if every adsorbate crowds every other), and wrongly in 3 of the 11 that didn't. It was off by 78 K (16%; +58 K) in 18 lowest reported temperatures of growth, against 47 K for guessing, and by 267 K (50%; +255 K) in 8 of decomposition, or 126 K (24%; +37 K) with graphite, against 86 K. Temperatures outside 50 to 650 °C count as those ends, and without graphite 9 of the 15 precursors didn't decompose below 650 °C. Most of the processes that grew the metal burn the ligands of Ru, Rh or Ir, and none confirms the model's growth from a chloride, or of a silicide or an aluminide. The model also missed our pass mark on published processes for Co, Cu, Ni, Pt, W and four nitrides, with no silicide or aluminide among them. They were listed beforehand, but the model was then changed after runs on closely related cycles, and a few weren't calculated. In rev-vdW-DF2 it grew the metal in 13 of 15 that did (7 if every adsorbate crowds every other, and 4 in RPBE), though two of those were only a Cu precursor's own decomposition. The count stayed at 13 until more of nitrogen's steps were added, which made it 14, but that came after these results had been seen, so the gain is no test. It grew the metal in just 2 of 12 more that had been set aside as poorer tests. It grew a conducting nitride in 2 of 10 that did, and only from 450 °C. Of 28 that gave an oxide, another nitride or nothing, it wrongly grew the conductor in 11 (4 with that crowding), and nothing in 14. With O₂ or O₃ as the only co-reactant, all 12 processes of Co, Cu, Ni and W really gave oxides, but it gave the metal in 7. It was off by a mean 122 K (23% of the absolute temperature; +89 K with its sign) in 11 lowest reported temperatures of growth, most of all on the nitrides, against 79 K for guessing their median. In 11 temperatures of decomposition, many only bounds and none on Cu or Ni, it was off by 264 K (51%; +264 K), or 135 K (26%; +84 K) with graphite, against 66 K. Those figures count as 650 °C the 2 that didn't grow below that, and the 7 that didn't decompose (1 with graphite)."], "members": [{"member": "Ru(C2H5)Cp(CO)2", "note": "In the model all sites are alike, and each fragment and top has the best place that was found, so on this face every site can act as the step's edge, and the terraces have no paths of their own. As the precursor lands, a ligand already lets go of much of its hold on the metal, so its binding includes that, and its first barriers aren't those of the whole molecule. Whether a search finds such a form is partly chance, and can make similar precursors' binding differ by over 2 eV. The precursor's carbon has no sink in the model's main runs, so any that stays shuts the face, and limits the growth by assumption. A lack of deposition by the precursor alone, or a window's upper end, is therefore no sign that it's stable. Only bare C atoms and chains become graphite, so any other fragments can jam the face, and delay that by over 100 K.", "rev-vdW-DF2": 0.0, "r²SCAN+rVV10": 0.0}, {"member": "Ru(C6H6)(chd)", "note": "In the model all sites are alike, and each fragment and top has the best place that was found, so on this face every site can act as the step's edge, and the terraces have no paths of their own. As the precursor lands, a ligand already lets go of much of its hold on the metal, so its binding includes that, and its first barriers aren't those of the whole molecule. Whether a search finds such a form is partly chance, and can make similar precursors' binding differ by over 2 eV. The precursor's carbon has no sink in the model's main runs, so any that stays shuts the face, and limits the growth by assumption. A lack of deposition by the precursor alone, or a window's upper end, is therefore no sign that it's stable. Only bare C atoms and chains become graphite, so any other fragments can jam the face, and delay that by over 100 K.", "rev-vdW-DF2": 0.0, "r²SCAN+rVV10": 0.0}, {"member": "Ru(CH2CHCHCH2)(PhEt)", "note": "In the model all sites are alike, and each fragment and top has the best place that was found, so on this face every site can act as the step's edge, and the terraces have no paths of their own. As the precursor lands, a ligand already lets go of much of its hold on the metal, so its binding includes that, and its first barriers aren't those of the whole molecule. Whether a search finds such a form is partly chance, and can make similar precursors' binding differ by over 2 eV. The precursor's carbon has no sink in the model's main runs, so any that stays shuts the face, and limits the growth by assumption. A lack of deposition by the precursor alone, or a window's upper end, is therefore no sign that it's stable. In the other limit, if its carbon can also become graphite with no barrier, which may be too easy, the precursor alone first goes on depositing at 625 °C in rev-vdW-DF2. Only bare C atoms and chains become graphite, so any other fragments can jam the face, and delay that by over 100 K.", "rev-vdW-DF2": 0.0, "r²SCAN+rVV10": 0.0}, {"member": "Ru(EtCp)(dmpd)", "note": "In the model all sites are alike, and each fragment and top has the best place that was found, so on this face every site can act as the step's edge, and the terraces have no paths of their own. As the precursor lands, a ligand already lets go of much of its hold on the metal, so its binding includes that, and its first barriers aren't those of the whole molecule. Whether a search finds such a form is partly chance, and can make similar precursors' binding differ by over 2 eV. The precursor's carbon has no sink in the model's main runs, so any that stays shuts the face, and limits the growth by assumption. A lack of deposition by the precursor alone, or a window's upper end, is therefore no sign that it's stable. In the other limit, if its carbon can also become graphite with no barrier, which may be too easy, the precursor alone first goes on depositing at 275 °C in rev-vdW-DF2. Only bare C atoms and chains become graphite, so any other fragments can jam the face, and delay that by over 100 K.", "rev-vdW-DF2": 0.0, "r²SCAN+rVV10": 0.0}, {"member": "Ru(EtCp)2", "note": "In the model all sites are alike, and each fragment and top has the best place that was found, so on this face every site can act as the step's edge, and the terraces have no paths of their own. As the precursor lands, a ligand already lets go of much of its hold on the metal, so its binding includes that, and its first barriers aren't those of the whole molecule. Whether a search finds such a form is partly chance, and can make similar precursors' binding differ by over 2 eV. The precursor's carbon has no sink in the model's main runs, so any that stays shuts the face, and limits the growth by assumption. A lack of deposition by the precursor alone, or a window's upper end, is therefore no sign that it's stable. Only bare C atoms and chains become graphite, so any other fragments can jam the face, and delay that by over 100 K.", "rev-vdW-DF2": 0.0, "r²SCAN+rVV10": 0.0}, {"member": "Ru(Me-amd)2(CO)2", "note": "With shared crowding, 0 K. At 100 °C rev-vdW-DF2 favours solid C after Ru(Me-amd)2(CO)2, by 0.73 eV an atom. The model keeps such atoms on top, for another dose to remove, so a real film may be less pure, or that solid. In the model all sites are alike, and each fragment and top has the best place that was found, so on this face every site can act as the step's edge, and the terraces have no paths of their own. As the precursor lands, a ligand already lets go of much of its hold on the metal, so its binding includes that, and its first barriers aren't those of the whole molecule. Whether a search finds such a form is partly chance, and can make similar precursors' binding differ by over 2 eV. The precursor's carbon has no sink in the model's main runs, so any that stays shuts the face, and limits the growth by assumption. A lack of deposition by the precursor alone, or a window's upper end, is therefore no sign that it's stable. In the other limit, if its carbon can also become graphite with no barrier, which may be too easy, the precursor alone first goes on depositing at 125 °C in rev-vdW-DF2. Only bare C atoms and chains become graphite, so any other fragments can jam the face, and delay that by over 100 K. Only thresholds tell the two apart, so it may still rise in step with the dose. At 125 °C in optB88-vdW the cycles don't settle, but swing, and their mean is given. Such swings need the model's uniform layer, and may not be real.", "rev-vdW-DF2": 25.0, "r²SCAN+rVV10": 0.0}, {"member": "Ru(PhEt)(chd)", "note": "At 50 °C rev-vdW-DF2 favours solid C after Ru(PhEt)(chd), by 0.25 eV an atom. The model keeps such atoms on top, for another dose to remove, so a real film may be less pure, or that solid. At 200 °C in r²SCAN+rVV10 the deposit rises in step with the precursor's dose, though the precursor alone deposits almost nothing. That run has only the shared steps, and may crowd the precursor's own O, N or Si differently, so either result may be false. In the model all sites are alike, and each fragment and top has the best place that was found, so on this face every site can act as the step's edge, and the terraces have no paths of their own. As the precursor lands, a ligand already lets go of much of its hold on the metal, so its binding includes that, and its first barriers aren't those of the whole molecule. Whether a search finds such a form is partly chance, and can make similar precursors' binding differ by over 2 eV. The precursor's carbon has no sink in the model's main runs, so any that stays shuts the face, and limits the growth by assumption. A lack of deposition by the precursor alone, or a window's upper end, is therefore no sign that it's stable. In the other limit, if its carbon can also become graphite with no barrier, which may be too easy, the precursor alone first goes on depositing at 275 °C in rev-vdW-DF2. Only bare C atoms and chains become graphite, so any other fragments can jam the face, and delay that by over 100 K. Only thresholds tell the two apart, so it may still rise in step with the dose.", "rev-vdW-DF2": 25.0, "r²SCAN+rVV10": 150.0}, {"member": "Ru(acac)2(CO)2", "note": "In the model all sites are alike, and each fragment and top has the best place that was found, so on this face every site can act as the step's edge, and the terraces have no paths of their own. The precursor's carbon has no sink in the model's main runs, so any that stays shuts the face, and limits the growth by assumption. A lack of deposition by the precursor alone, or a window's upper end, is therefore no sign that it's stable. Only bare C atoms and chains become graphite, so any other fragments can jam the face, and delay that by over 100 K.", "rev-vdW-DF2": 0.0, "r²SCAN+rVV10": 0.0}, {"member": "Ru(acac)3", "note": "In the model all sites are alike, and each fragment and top has the best place that was found, so on this face every site can act as the step's edge, and the terraces have no paths of their own. As the precursor lands, a ligand already lets go of much of its hold on the metal, so its binding includes that, and its first barriers aren't those of the whole molecule. Whether a search finds such a form is partly chance, and can make similar precursors' binding differ by over 2 eV. The precursor's carbon has no sink in the model's main runs, so any that stays shuts the face, and limits the growth by assumption. A lack of deposition by the precursor alone, or a window's upper end, is therefore no sign that it's stable. Only bare C atoms and chains become graphite, so any other fragments can jam the face, and delay that by over 100 K.", "rev-vdW-DF2": 0.0, "r²SCAN+rVV10": 0.0}, {"member": "Ru(chd)(CO)3", "note": "In the model all sites are alike, and each fragment and top has the best place that was found, so on this face every site can act as the step's edge, and the terraces have no paths of their own. As the precursor lands, a ligand already lets go of much of its hold on the metal, so its binding includes that, and its first barriers aren't those of the whole molecule. Whether a search finds such a form is partly chance, and can make similar precursors' binding differ by over 2 eV. The precursor's carbon has no sink in the model's main runs, so any that stays shuts the face, and limits the growth by assumption. A lack of deposition by the precursor alone, or a window's upper end, is therefore no sign that it's stable. In the other limit, if its carbon can also become graphite with no barrier, which may be too easy, the precursor alone first goes on depositing at 50 °C in rev-vdW-DF2. Only bare C atoms and chains become graphite, so any other fragments can jam the face, and delay that by over 100 K. ", "rev-vdW-DF2": 0.0, "r²SCAN+rVV10": 0.0}, {"member": "Ru(cymene)(chd)", "note": "In the model all sites are alike, and each fragment and top has the best place that was found, so on this face every site can act as the step's edge, and the terraces have no paths of their own. As the precursor lands, a ligand already lets go of much of its hold on the metal, so its binding includes that, and its first barriers aren't those of the whole molecule. Whether a search finds such a form is partly chance, and can make similar precursors' binding differ by over 2 eV. The precursor's carbon has no sink in the model's main runs, so any that stays shuts the face, and limits the growth by assumption. A lack of deposition by the precursor alone, or a window's upper end, is therefore no sign that it's stable. Only bare C atoms and chains become graphite, so any other fragments can jam the face, and delay that by over 100 K. Growth counts as self-limited at 325 to 400 °C in rev-vdW-DF2, though it's unlimited at a lower temperature. Only thresholds tell the two apart, so it may still rise in step with the dose. A functional was run so long at one temperature at most, so growth may start late at others too.", "rev-vdW-DF2": 0.0, "r²SCAN+rVV10": 0.0}, {"member": "Ru(dmbd)(CO)3", "note": "In the model all sites are alike, and each fragment and top has the best place that was found, so on this face every site can act as the step's edge, and the terraces have no paths of their own. As the precursor lands, a ligand already lets go of much of its hold on the metal, so its binding includes that, and its first barriers aren't those of the whole molecule. Whether a search finds such a form is partly chance, and can make similar precursors' binding differ by over 2 eV. The precursor's carbon has no sink in the model's main runs, so any that stays shuts the face, and limits the growth by assumption. A lack of deposition by the precursor alone, or a window's upper end, is therefore no sign that it's stable. In the other limit, if its carbon can also become graphite with no barrier, which may be too easy, the precursor alone first goes on depositing at 200 °C in rev-vdW-DF2. Only bare C atoms and chains become graphite, so any other fragments can jam the face, and delay that by over 100 K. ", "rev-vdW-DF2": 0.0, "r²SCAN+rVV10": 25.0}, {"member": "Ru(dmpd)2", "note": "In the model all sites are alike, and each fragment and top has the best place that was found, so on this face every site can act as the step's edge, and the terraces have no paths of their own. As the precursor lands, a ligand already lets go of much of its hold on the metal, so its binding includes that, and its first barriers aren't those of the whole molecule. Whether a search finds such a form is partly chance, and can make similar precursors' binding differ by over 2 eV. The precursor's carbon has no sink in the model's main runs, so any that stays shuts the face, and limits the growth by assumption. A lack of deposition by the precursor alone, or a window's upper end, is therefore no sign that it's stable. Only bare C atoms and chains become graphite, so any other fragments can jam the face, and delay that by over 100 K. ", "rev-vdW-DF2": 0.0, "r²SCAN+rVV10": 0.0}, {"member": "Ru(tmm)(CO)3", "note": "In the model all sites are alike, and each fragment and top has the best place that was found, so on this face every site can act as the step's edge, and the terraces have no paths of their own. As the precursor lands, a ligand already lets go of much of its hold on the metal, so its binding includes that, and its first barriers aren't those of the whole molecule. Whether a search finds such a form is partly chance, and can make similar precursors' binding differ by over 2 eV. The precursor's carbon has no sink in the model's main runs, so any that stays shuts the face, and limits the growth by assumption. A lack of deposition by the precursor alone, or a window's upper end, is therefore no sign that it's stable. In the other limit, if its carbon can also become graphite with no barrier, which may be too easy, the precursor alone first goes on depositing at 125 °C in rev-vdW-DF2. Only bare C atoms and chains become graphite, so any other fragments can jam the face, and delay that by over 100 K.", "rev-vdW-DF2": 0.0, "r²SCAN+rVV10": 0.0}, {"member": "RuCp2", "note": "In the model all sites are alike, and each fragment and top has the best place that was found, so on this face every site can act as the step's edge, and the terraces have no paths of their own. As the precursor lands, a ligand already lets go of much of its hold on the metal, so its binding includes that, and its first barriers aren't those of the whole molecule. Whether a search finds such a form is partly chance, and can make similar precursors' binding differ by over 2 eV. The precursor's carbon has no sink in the model's main runs, so any that stays shuts the face, and limits the growth by assumption. A lack of deposition by the precursor alone, or a window's upper end, is therefore no sign that it's stable. Only bare C atoms and chains become graphite, so any other fragments can jam the face, and delay that by over 100 K.", "rev-vdW-DF2": 0.0, "r²SCAN+rVV10": 0.0}, {"member": "RuO4", "note": "At 275 °C rev-vdW-DF2 favours solid RuO2 after RuO4, by 0.39 eV an atom. The model keeps such atoms on top, for another dose to remove, so a real film may be less pure, or that solid. In the model all sites are alike, and each fragment and top has the best place that was found, so on this face every site can act as the step's edge, and the terraces have no paths of their own. RuO3 leaves as fast as its vapour pressure in the model allows at 425 to 650 °C in rev-vdW-DF2; 625 to 650 °C in r²SCAN+rVV10; 450 to 650 °C in optB88-vdW. That rate is an upper bound, and the pressure can be several powers of ten off, so any etching, onset or end of growth there is unsure. It's crowded by its footprint, a rough rule on which the growth can depend strongly."}]}]}